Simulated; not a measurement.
{"formula": "Ta3WSe8", "space_group": "Cm", "property": "magnetic ground state among collinear orders", "method": {"name": "r²SCAN+rVV10", "program": "dft", "known_error": "On metals with no moment on V to Ni or in an f shell in our tests, it told rightly whether a magnet has a net moment or is an antiferromagnet in 4 of 7, gave moments to 7 of 18 that have no magnetic order, and made weak magnets' moments several times too large. Its competing phases and elements may have used any of our builds. Put on one zero, their energies agreed within 0.13 meV per atom in nine of ten, but about one magnetic run in fifty ended in another state."}, "notes": ["The moments are spins alone, and a site's is that within a sphere whose radius is about 0.4 of its atom's shortest bond.", "A label such as Ta2 counts that element's sites, in the structure's order.", "The values with spin–orbit coupling rest on a further run, with no atom moved and the spins started along c. All the others leave it out.", "The polarisation is averaged over about 0.1 eV."], "caution": "Some of these results are doubtful; see the notes after them.", "structure": {"cell": {"a": 13.106, "b": 3.414, "c": 11.817, "beta": 98.62}, "sites": [["Ta", "2a", 0, 0, 0], ["Ta", "2a", 0.0018, 0, 0.4787], ["Ta", "2a", 0.5015, 0, 0.7346], ["W", "2a", 0.5006, 0, 0.2332], ["Se", "2a", 0.1309, 0, 0.1797], ["Se", "2a", 0.1299, 0, 0.6713], ["Se", "2a", 0.3727, 0, 0.3773], ["Se", "2a", 0.3747, 0, 0.8827], ["Se", "2a", 0.626, 0, 0.9255], ["Se", "2a", 0.6302, 0, 0.419], ["Se", "2a", 0.8694, 0, 0.1368], ["Se", "2a", 0.873, 0, 0.6282]], "relaxed_in": "r²SCAN+rVV10", "starting_structure": "a guess, made by putting other elements into another crystal's structure, and relaxing or resizing it with learned potentials"}, "values": {"magnetic_order": "ferromagnetic", "kind_of_order_is_decided_in_this_method": false, "net_moment_μB_per_formula_unit": 0.92, "magnetisation_T": 0.041, "site_moments_μB": {"Ta2": 0.23, "Ta3": 0.22}, "spin_polarisation_at_fermi_level_percent": 39, "with_spin_orbit": {"sizes_of_spin_moments_μB": {"Ta": {"from": 0.02, "to": 0.22}}, "net_spin_moment_μB_per_formula_unit": 0.87}, "without_it_on_the_same_k_points": {"sizes_of_spin_moments_μB": {"Ta": {"from": 0.02, "to": 0.24}}, "net_spin_moment_μB_per_formula_unit": 0.96}, "list_of_orders": [{"order": "spins opposed in all of the Ta2–Ta2 pairs at 6.77 Å and none of the Ta2–Ta3 pairs at 8.96 Å", "energy_meV_per_magnetic_atom": -0.4}, {"order": "parallel spins", "energy_meV_per_magnetic_atom": 0}, {"order": "spins opposed in all of the Ta2–Ta2 pairs at 6.77 Å and all of the Ta2–Ta3 pairs at 8.96 Å", "energy_meV_per_magnetic_atom": 0.9}]}, "ground_state": {"method": "r²SCAN+rVV10", "program": "dft", "energy_above_hull_meV_per_atom": 4}, "notes_on_the_results": {"notes": ["By their coarse meshes of k-points, the list's energies can be several meV off.", "The magnetic order is undecided, since the lowest states are too close to rank with confidence. One of them has opposed spins and no net moment, and the values are for another. DFT often gives a metal weak moments that the real one lacks, so this one's may not be real.", "This is the lowest state found from 12 collinear starts. The list's distances and energies, per magnetic atom, are from rougher runs with fewer k-points, on the structure relaxed from parallel spins. With the two compared states relaxed and with the full k-points, the best other state lies 0.3 meV per magnetic atom higher. The list leaves out further states, from +0.9 up. The atoms that count as magnetic here are 2/3 of the Ta.", "It isn't a half-metal: the minority spin has a gap of 0.11 eV, but the Fermi level lies 0.10 eV above it."]}}